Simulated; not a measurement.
{"title": "Diffusion of Pt through HfN, as an interstitial", "series": ["Guests in HfN, between the sites", "Pt in conducting nitrides, between the sites"], "method": "Plane-wave PAW DFT in our DFT code, in a neutral periodic cell of the ideal crystal, of fixed size, at 0 K, with no zero-point energy or spin–orbit coupling. The learned potential PET-OMat-S 1.0 proposed starting structures, and gives none of the values. r²SCAN relaxed them with quicker settings: a 2×2×2 k-mesh, a smearing of 0.2 eV, coarser grids, larger cores for a host's late metals, and plane waves that fade out around 390 eV. r²SCAN's energies are single points at those structures, on a 6×6×6 mesh (interpolated from a coarser one) with that cutoff at 570 eV and a search for lower electronic and magnetic states, and are extrapolated from a smearing of 0.1 eV to none. PBEsol, RPBE and optB86b-vdW gave single points on the coarse mesh, with spin only where r²SCAN has moments and with those structures stretched to each one's own lattice, and take r²SCAN's correction for the mesh.", "search": "The potential found 10 forms and tried 56 paths between them. r²SCAN then made 13 relaxations, screened the saddles that could matter by single points, and made 4 climbing-image elastic bands, from bent starts. No saddle's vibrations were calculated. The search lets the guest push out a host atom that stays near, but adds no other defect to the ideal crystal. This is diffusion through the perfect lattice, while in a real film grain boundaries are often much faster.", "definitions": "The migration barrier is the highest saddle of the lowest path found on which the guest can travel without end, over the defect's lowest form. The highest saddle over the guest's own element is the solution energy plus the barrier. The guest comes from face-centred cubic Pt. A relaxation volume is by how much the defect would swell a free crystal, and directions are on the conventional cell's three axes.", "known_errors": "Interstitials' barriers in compounds haven't been checked against measurements. In tests, a final mesh 1.6 times as dense moved 9 barriers by 0.01 eV on average (0.4% of their size, and 0.03 eV at most), and 21 vacancies' formation energies by 0.03 eV on average (1.4% of their size, and 0.13 eV at most). Cells of twice the size moved 14 barriers by 0.09 eV on average (3.0% of their size, and 0.39 eV at most), and 12 vacancies' formation energies by 0.07 eV on average (2.3% of their size, and 0.29 eV at most). VASP in our DFT code's place moved 7 barriers by 0.01 eV on average (0.3% of their size, and 0.02 eV at most), and 4 vacancies' formation energies by 0.01 eV on average (0.3% of their size, and 0.02 eV at most). The search can miss a lower path or form. Of 53 routes that a test searched again, twice as hard and with other potentials, 4 ended with a saddle or a resting form over 0.1 eV lower, and 2 with one that much higher, by up to 23% of the barrier. ", "host": {"name": "HfN", "structure": "rock salt", "space_group": "Fm-3m (225)", "r²SCAN lattice constants, Å": [4.526, 4.526, 4.526], "r²SCAN bulk modulus, GPa": 282, "supercell": "128 sites, at least 12.8 Å from their images", "formation energy, eV per atom": {"r²SCAN": -1.88, "PBEsol": -1.88, "RPBE": -1.46, "optB86b-vdW": -1.88}, "r²SCAN mean Bader charges, e": {"Hf": 2.02, "N": -2.02}, "r²SCAN chemical potentials, in eV from the pure elements'": {"Hf-rich (where N vacancies cost nothing)": {"Hf": -0.43, "N": -3.33}, "N-rich (where Hf vacancies cost nothing)": {"Hf": -1.31, "N": -2.44}}}, "values": {"migration barrier, eV": {"r²SCAN": 2.42, "PBEsol": 2.15, "RPBE": 2.24, "optB86b-vdW": 2.24}, "solution energy, eV": {"r²SCAN": 8.59, "PBEsol": 9.04, "RPBE": 8.14, "optB86b-vdW": 8.75}, "highest saddle over the guest's own element, eV": {"r²SCAN": 11.01, "PBEsol": 11.19, "RPBE": 10.38, "optB86b-vdW": 10.98}, "directions": "That barrier is for travel in all three dimensions.", "with the guest never resting on a host atom's site": {"lowest such form over the lowest of all, eV": {"r²SCAN": 1.88, "PBEsol": 1.66, "RPBE": 1.77, "optB86b-vdW": 1.73}, "migration barrier from that form, eV": {"r²SCAN": 0.54, "PBEsol": 0.49, "RPBE": 0.47, "optB86b-vdW": 0.51}}, "agreement": "r²SCAN, PBEsol, RPBE and optB86b-vdW put the migration barrier from 2.15 to 2.42 eV, a spread of 11% of r²SCAN's value."}, "rates": {"about": "Each is log₁₀ of a rate in s⁻¹, as ν exp(−E/kT) with that functional's energy. ν is 2.4 THz, the frequency in a sine-shaped well of the limiting hop's r²SCAN height, length and mass. That leaves out the entropy and the number of equivalent hops, which can add two or more decades, and an error of 0.1 eV is 0.75 decades at 400 °C.", "one interstitial's passages over the highest saddle": {"100 °C": {"r²SCAN": -20.3, "PBEsol": -16.7, "RPBE": -17.9, "optB86b-vdW": -17.8}, "400 °C": {"r²SCAN": -5.7, "PBEsol": -3.7, "RPBE": -4.4, "optB86b-vdW": -4.4}, "800 °C": {"r²SCAN": 1.0, "PBEsol": 2.3, "RPBE": 1.9, "optB86b-vdW": 1.9}}}, "the lowest form, in r²SCAN": {"form": "The guest is on a site of N, 0.12 Å from its centre. An atom of N lies off the sites, 2.0 Å from the guest.", "guest's nearest atoms' distances, Å": {"N": [2.0], "Hf": [2.43, 2.43, 2.43, 2.56, 2.56, 2.56]}, "guest's Bader charge, e": -1.53, "guest's Bader volume, Å³": 19.4, "guest's moment, μB": 0.0, "relaxation volume, Å³": 28.8, "atoms around the guest (x y z from it, Å)": "N -1.15 -1.15 -1.15; Hf -0.05 -0.05 2.43; Hf 2.43 -0.05 -0.05; Hf -0.05 2.43 -0.05; Hf -0.07 -0.07 -2.55; Hf -0.07 -2.55 -0.07; Hf -2.55 -0.07 -0.07; N 2.25 2.25 -0.06; N 2.25 -0.06 2.25; N -0.06 2.25 2.25; N -2.37 -0.07 2.21; N -0.07 -2.37 2.21; N -0.07 2.21 -2.37; N 2.21 -2.37 -0.07; N -2.37 2.21 -0.07; N 2.21 -0.07 -2.37"}, "the highest saddle, in r²SCAN": {"on a hop in which": "the guest moves 1.6 Å", "guest's nearest atoms' distances, Å": {"N": [2.13, 2.19, 2.19, 2.4], "Hf": [2.32, 2.42, 2.42, 2.46]}, "guest's Bader charge, e": -0.38, "guest's Bader volume, Å³": 15.0, "guest's moment, μB": 0.0, "relaxation volume, Å³": 29.7, "atoms around the guest (x y z from it, Å)": "N 1.49 -1.07 1.07; N -1.17 1.53 1.04; N -1.17 -1.05 -1.53; Hf -1.42 -1.30 1.29; N 1.33 1.41 -1.42; Hf 1.48 -1.10 -1.57; Hf 1.48 1.57 1.10; Hf -1.18 1.52 -1.53"}, "path": {"about": "Energies here are r²SCAN's with the quicker settings, over form A, which is the lowest with the final ones. These hops can be repeated without end, and each round advances the guest by 1.6 Å along [1 0 -1] on average.", "forms": {"A": {"energy, eV": 0.0, "form": "The guest is on a site of N, 0.12 Å from its centre. An atom of N lies off the sites, 2.0 Å from the guest."}, "B": {"energy, eV": 1.77, "form": "The guest lies off the sites, 1.6 Å from the nearest."}}, "hops": [{"from": "B", "to": "B", "in which": "the guest moves 1.6 Å", "top, eV": 2.35}]}, "run_times": ["r²SCAN relaxation of the perfect supercell, in our DFT code (128 atoms): 129 s on 16 vCPUs (AMD EPYC).", "r²SCAN single points at the full cutoff, on the fine mesh with a search for lower electronic states, and on the coarse mesh, in our DFT code, 4 runs (128 to 129 atoms): 58 to 60 s each on one H100.", "single points in PBEsol, RPBE, optB86b-vdW, in our DFT code, 2 runs (128 to 129 atoms): 234 to 1,862 s each on 8 vCPUs (AMD EPYC).", "relaxations of a reference crystal or molecule in each functional, in our DFT code, 8 runs (1 to 2 atoms): 7 to 40 s each on 8 vCPUs (AMD EPYC, Intel Xeon).", "a search for forms and paths with the learned potential PET-OMat-S 1.0, which only proposes structures (129 atoms): 1,474 s on 8 vCPUs (AMD EPYC).", "a stretch of the search for the lowest path, which is many r²SCAN relaxations and elastic bands, in our DFT code, 3 runs (129 atoms): 1,031 to 3,914 s each on 16 vCPUs (AMD EPYC, Intel Xeon).", "r²SCAN single points at the full cutoff, on the fine mesh with a search for lower electronic states, and on the coarse mesh, in our DFT code (129 atoms): 2,874 s on 32 vCPUs (Intel Xeon)."]}